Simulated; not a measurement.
{"formula": "Ba3CaRh2O9", "space_group": "C2/c", "property": "magnetic ground state among collinear orders", "method": {"name": "r²SCAN", "program": "dft", "known_error": "On oxides and halides that come out as metals without a U in our tests, it told rightly whether a magnet has a net moment or is an antiferromagnet in 25 of 44, and gave moments to 32 of 38 that have no magnetic order. Its competing phases and elements may have used one too. Put on one zero, their energies agreed within 0.13 meV per atom in nine of ten, but about one magnetic run in fifty ended in another state."}, "notes": ["The moments are spins alone, and a site's is that within a sphere whose radius is about 0.4 of its atom's shortest bond. That holds only a third to three quarters of a 4d or 5d ion's spin.", "A label such as O1 counts that element's sites, in the structure's order.", "Without a U, r²SCAN can turn an insulating oxide or halide with moments into a metal.", "r²SCAN can give a metal moments that are too large, or that the real one lacks, and can choose the wrong order."], "caution": "Some of these results are doubtful; see the notes after them.", "structure": {"cell": {"a": 5.895, "b": 10.191, "c": 14.636, "beta": 91.43}, "sites": [["Ba", "4e", 0, 0.0027, 0.25], ["Ba", "8f", 0.0059, 0.3329, 0.5906], ["Ca", "4a", 0, 0, 0], ["Rh", "8f", 0.0117, 0.334, 0.1587], ["O", "4e", 0, 0.4834, 0.25], ["O", "8f", 0.0222, 0.1775, 0.0887], ["O", "8f", 0.2103, 0.4109, 0.4204], ["O", "8f", 0.223, 0.2599, 0.2572], ["O", "8f", 0.256, 0.4111, 0.0959]], "relaxed_in": "r²SCAN", "starting_structure": "a guess, made by putting other elements into another crystal's structure, and relaxing or resizing it with learned potentials"}, "values": {"magnetic_order": "ferromagnetic", "kind_of_order_is_decided_in_this_method": false, "net_moment_μB_per_formula_unit": 4.0, "magnetisation_T": 0.21, "site_moments_μB": {"Rh": 0.88, "O1": 0.13, "O2": 0.19, "O3": 0.2, "O4": 0.13, "O5": 0.19}, "spin_polarisation_at_fermi_level_percent": -100, "whole_band_gap_of_the_insulating_spin_eV": 2.84, "list_of_orders": [{"order": "parallel spins", "energy_meV_per_magnetic_atom": 0}, {"order": "spins opposed in none of the Rh–Rh pairs at 2.68 Å, half at 5.75 Å and none at 5.77 Å", "energy_meV_per_magnetic_atom": 7.5}, {"order": "spins opposed in none of the Rh–Rh pairs at 2.68 Å, half at 5.75 Å and all at 5.77 Å", "energy_meV_per_magnetic_atom": 8.0}, {"order": "spins opposed in none of the Rh–Rh pairs at 2.68 Å, 3/4 at 5.75 Å and none at 5.77 Å", "energy_meV_per_magnetic_atom": 9.8}, {"order": "spins opposed in all of the Rh–Rh pairs at 2.68 Å, none at 5.75 Å and none at 5.77 Å", "energy_meV_per_magnetic_atom": 58}]}, "ground_state": {"method": "r²SCAN", "program": "dft", "energy_above_hull_meV_per_atom": 0}, "notes_on_the_results": {"notes": ["By their coarse meshes of k-points, the list's energies can be several meV off.", "The polarisation is averaged over about 0.1 eV, and is negative since it favours the minority spin.", "Learned potentials relaxed some other structures of this formula and put them higher, and DFT didn't calculate them, so one may still be lower.", "The magnetic order is undecided, since the lowest states are too close to rank with confidence. One of them has opposed spins and no net moment, and the values are for another.", "This is the lowest state found from 14 collinear starts. The list's distances and energies, per Rh, are from rougher runs with fewer k-points, on the structure relaxed from parallel spins. With the two compared states relaxed and with the full k-points, the best other state lies 2.4 meV per Rh higher. The list leaves out further states, from +10.3 up.", "It is a half-metal, with its gap in the majority spin.", "The ground state leaves out spin–orbit coupling, which is strong on Rh, and can change or remove the moments, and with them the order and any gap."]}}